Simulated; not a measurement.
{"material": "Pnnm RuSb₂(101) on P4₂/mnm FeF₂(110)", "family": "junctions of semiconductors and insulators", "design": {"substrate": "FeF2", "film": "RuSb2", "fit": 1}, "method": "One abrupt interface between two stoichiometric slabs in vacuum, at 0 K, with the film strained to the substrate. Indices are on the axes of each space group's standard setting. Each crystal was relaxed beforehand in r²SCAN+rVV10 in VASP. The learned potential PET-MAD ranked its faces and endings, and with D3 chose the arrangement, and but for magnetic metals and some other magnets set the film's thinning and inner displacements and each slab's far face, which DFT holds as they are. r²SCAN+rVV10 in our DFT code (PAW, 480 eV, dipole correction) relaxed up to 6 Å on each side of the interface, and the same atoms of each slab alone, for up to three pairs of endings. The values are those of the pair with the highest work of separation less the cost of its two cuts, which is the potential's less what the bare slabs gain in DFT. Band edges are those of the unstrained bulk crystals in HSE06, plus any spin–orbit shift from r²SCAN in VASP, lined up by the atoms' potentials in each slab's middle, and followed to the interface along any field there.", "check_against_measurements": {"summary": "The valence offsets were compared with published measurements on 103 pairs, whatever face was measured, and the conduction offsets on 40, many of them derived from measured gaps. They were 0.91 and 0.93 eV off (root mean square). Half of the valence offsets were within 0.38 eV, but 19 missed by over 1 eV, and the worst by 3.9 eV. Sorted afterwards, those with a face that is said to be made neutral by a partly filled plane, or with a warning of a field, did no better than predicting no change, and those with a gap of over 6 eV were about 1.2 eV off. The work and the dipole are unchecked. About a fifth of the library was added after this comparison: most of its magnets, ordered alloys and semimetals, every crystal of over 24 atoms, and those with Pr, Nd or a noble gas.", "properties": {"valence offset": {"bar": "missed, with a mean error in a change of 0.92 eV, against a bar of 0.35 and 1.76 for predicting no change", "least_change_taken_as_resolved": "0.95 eV"}, "conduction offset": {"bar": "missed, with a mean error in a change of 0.70 eV, against a bar of 0.35 and 1.42 for predicting no change", "least_change_taken_as_resolved": "0.95 eV"}}}, "warnings": ["HSE06 can miss a magnet's gap by over 1 eV. It makes those of iron(III)'s and chromium(III)'s oxides too wide, and those of manganese(II)'s compounds too narrow.", "Nothing tests how far the two crystals would react in time, or whether this interface could be grown. Other faces, endings or oxygen contents can give very different values."], "caution": "Some of these results are doubtful; see the notes after them.", "substrate": {"formula": "FeF2", "space_group": "P4_2/mnm", "lattice_lengths_A": [4.618, 4.618, 3.331], "face": "(110)", "cells_in_the_ending": 1, "outer_planes_before_relaxing": "F, Fe₂F₂ at 1.3 Å, F at 2.6 Å", "on_the_relaxed_bare_face": "each element's outermost atom lies at a depth of 0.0 Å for F and 1.1 Å for Fe", "space_group_note": "The group is that without the spins. The cell was relaxed in a magnetic order of lower symmetry.", "hse06_gap_eV": 3.71, "r2scan_rvv10_gap_without_spin_orbit_coupling_eV": 1.29, "spin_orbit_coupling_included": false, "bare_ionisation_energy_eV": 6.26, "bare_electron_affinity_eV": 2.55}, "film": {"formula": "RuSb2", "space_group": "Pnnm", "lattice_lengths_A": [5.96, 6.696, 3.201], "face": "(101)", "cells_in_the_ending": 1, "outer_planes_before_relaxing": "Sb₂, Ru₂ at 0.5 Å, Sb₂ at 1.0 Å, Sb₂ at 2.8 Å", "on_the_relaxed_bare_face": "each element's outermost atom lies at a depth of 0.0 Å for Sb and 0.7 Å for Ru", "note": "The lattice lengths are the unstrained crystal's, and the bare levels the strained film's.", "hse06_gap_eV": 0.52, "r2scan_rvv10_gap_without_spin_orbit_coupling_eV": 0.17, "spin_orbit_coupling_included": true, "bare_ionisation_energy_eV": 4.84, "bare_electron_affinity_eV": 4.32}, "fit": "1 cell of RuSb₂(101) on 2 of FeF₂(110), with [010] along [1-10], in 43.5 Å² and 132 atoms; the film is strained by −1.5% and −2.5% in the plane and +1.0% along its normal", "values": {"valence_offset_eV": 1.37, "conduction_offset_eV": -1.82, "work_of_separation_J_per_m2": 0.91, "shortest_distance_across_A": 2.3, "interface_dipole_eV": -0.06, "alignment": "straddling (type I), with the lower conduction edge in RuSb₂ and the higher valence edge in RuSb₂"}, "standard_errors": {"valence_offset_eV": 0.07, "conduction_offset_eV": 0.07, "interface_dipole_eV": 0.07}, "definitions": {"valence_offset_eV": "The film's valence edge less the substrate's.", "conduction_offset_eV": "The film's conduction edge less the substrate's.", "work_of_separation_J_per_m2": "The energy to part the interface into two relaxed slabs, with the film still strained.", "shortest_distance_across_A": "The shortest distance between an atom of the substrate and one of the film.", "interface_dipole_eV": "How far joining raises the film's levels against the substrate's, from where a common vacuum level puts them.", "standard_errors": "Rough allowances for tied endings, a field in a slab, charge in r²SCAN's bands or a semimetal's gap on the k-mesh. They aren't statistical, and leave out the method's own error."}, "search": ["the learned potential PET-MAD, with D3's dispersion, relaxed 32 placings, and has a work of separation of 1.02 J/m² for this one", "FeF₂ ends, before relaxing and in one cell of its face, in F, Fe₂F₂ at 1.3 Å, F at 2.6 Å", "RuSb₂ ends, before relaxing and in one cell of its face, in Sb₂, Ru₂ at 0.5 Å, Sb₂ at 1.0 Å, Sb₂ at 2.8 Å", "the potential has no spin, and was given Zn in place of Fe"], "other_endings": [], "bonding": "shortest distance across 2.30 Å (Sb–F, the film's atom first); contacts within 1.17 times their covalent radii and 0.7 Å of both atoms' shortest: Ru–F 2.3 per nm² at 2.32 Å, Sb–Fe 2.3 per nm² at 2.70 Å, Ru–Fe 2.3 per nm² at 3.03 Å", "magnetism": ["bulk FeF₂ is antiferromagnetic, with 3.7 µB on Fe, which came lowest from 7 collinear starts in VASP's r²SCAN before it was relaxed; longer and non-collinear orders weren't tried, and the real crystal's may differ", "in our DFT code's spheres, which differ from VASP's, its magnetic atoms nearest the interface have 3.3 to 3.5 µB on Fe, against 3.3 to 3.4 µB on Fe at the bare face; inside the slab they have 3.4 µB on Fe", "FeF₂'s cells are counted as magnetic ones, and its slab's moments needn't cancel", "with spins started as in the bulk, the joined cell has −0.8 µB, and its parts −0.2"], "moments_of_the_structures_atoms_bohr_magnetons": [-0.11, 3.33, -3.4, 0.03, 0.03, 0.01, 0.02, 3.37, -3.39, 0.0, 0.0, -0.01, -0.01, 3.38, -3.38, 0.01, 0.01, -0.01, -0.0, 3.38, -3.38, 0.0, 0.0, -0.01, -0.0, 3.39, -3.38, 0.0, 0.0, -0.01, -0.0, 3.38, -3.44, 0.01, 0.01, -0.06, 0.0, 3.45, -3.48, 0.01, 0.0, -0.07, -0.11, 3.33, -3.4, 0.03, 0.03, 0.01, 0.02, 3.37, -3.39, 0.0, 0.0, -0.01, -0.01, 3.38, -3.38, 0.01, 0.01, -0.01, -0.0, 3.38, -3.38, 0.0, 0.0, -0.01, -0.0, 3.39, -3.38, 0.0, 0.0, -0.0, 0.0, 3.39, -3.44, 0.01, 0.01, -0.02, -0.01, 3.29, -3.43, 0.0, 0.01, -0.07, -0.0, -0.0, -0.0, -0.0, -0.0, -0.0, -0.0, -0.0, -0.0, -0.0, -0.0, -0.0, -0.0, -0.0, -0.0, -0.0, -0.0, -0.0, -0.0, 0.0, -0.0, -0.0, -0.0, 0.0, -0.0, -0.0, 0.0, -0.0, -0.0, -0.0, -0.0, 0.0, 0.0, 0.0, 0.0, 0.0, -0.0, 0.0, -0.0, 0.0, -0.01, -0.0, 0.01, 0.02, -0.04, -0.11, -0.02, 0.0], "structure": {"cell_A": [[0.0, 6.531, 0.0], [-6.661, 0.0, 0.0], [0.0, 0.0, 57.6]], "symbols": "F Fe Fe F F F F Fe Fe F F F F Fe Fe F F F F Fe Fe F F F F Fe Fe F F F F Fe Fe F F F F Fe Fe F F F F Fe Fe F F F F Fe Fe F F F F Fe Fe F F F F Fe Fe F F F F Fe Fe F F F F Fe Fe F F F F Fe Fe F F F Sb Sb Ru Ru Sb Sb Sb Sb Ru Ru Sb Sb Sb Sb Ru Ru Sb Sb Sb Sb Ru Ru Sb Sb Sb Sb Ru Ru Sb Sb Sb Sb Ru Ru Sb Sb Sb Sb Ru Ru Sb Sb Sb Sb Ru Ru Sb Sb", "substrate_atoms": 84, "positions_from_the_learned_potential_A": [[-3.31, 3.26, 6.51], [-3.32, 0.0, 7.82], [-1.65, 3.27, 7.57], [-1.66, 5.33, 7.62], [-1.66, 1.2, 7.63], [-3.33, 3.27, 9.01], [-3.33, 6.53, 9.76], [-3.33, 3.27, 10.96], [-1.66, 6.53, 11.04], [-1.67, 1.97, 11.0], [-1.67, 4.56, 11.0], [-3.33, 0.0, 12.27], [-3.33, 3.27, 12.94], [-3.33, 0.0, 14.24], [-1.67, 3.27, 14.24], [-1.67, 5.23, 14.24], [-1.67, 1.3, 14.24], [-3.33, 3.27, 15.54], [-3.33, 0.0, 16.2], [-3.33, 3.27, 17.5], [-1.67, 0.0, 17.5], [-1.67, 1.97, 17.5], [-1.67, 4.56, 17.5], [-3.33, 0.0, 18.8], [-3.33, 3.27, 19.47], [-3.33, 0.0, 20.77], [-1.67, 3.27, 20.77], [-1.67, 5.23, 20.77], [-1.67, 1.3, 20.77], [-3.33, 3.27, 22.07], [-3.33, 0.0, 22.74], [-3.33, 3.27, 23.99], [-1.65, 6.53, 23.97], [-1.66, 1.98, 24.07], [-1.65, 4.55, 24.04], [-3.33, 6.49, 25.21], [-3.32, 3.34, 25.95], [-3.35, 6.53, 27.14], [-1.67, 3.3, 27.16], [-1.78, 5.28, 27.39], [-1.78, 1.29, 27.25], [-3.34, 3.1, 28.44], [-6.64, 3.26, 6.51], [-6.65, 0.0, 7.82], [-4.98, 3.27, 7.57], [-4.99, 5.33, 7.62], [-4.99, 1.2, 7.63], [-0.0, 3.27, 9.01], [-6.66, 6.53, 9.76], [-0.0, 3.27, 10.96], [-4.99, 6.53, 11.04], [-5.0, 1.97, 11.0], [-5.0, 4.56, 11.0], [0.0, 0.0, 12.27], [0.0, 3.27, 12.94], [0.0, 0.0, 14.24], [-5.0, 3.27, 14.24], [-5.0, 5.23, 14.24], [-5.0, 1.3, 14.24], [0.0, 3.27, 15.54], [0.0, 0.0, 16.2], [0.0, 3.27, 17.5], [-5.0, 0.0, 17.5], [-5.0, 1.97, 17.5], [-5.0, 4.56, 17.5], [0.0, 0.0, 18.8], [0.0, 3.27, 19.47], [0.0, 0.0, 20.77], [-5.0, 3.27, 20.77], [-5.0, 5.23, 20.77], [-5.0, 1.3, 20.77], [0.0, 3.27, 22.07], [0.0, 0.0, 22.74], [-0.0, 3.26, 24.0], [-5.01, 6.53, 23.98], [-5.01, 1.97, 24.08], [-5.02, 4.55, 24.05], [-0.02, 6.5, 25.39], [-0.01, 3.3, 26.0], [-0.04, 0.02, 27.35], [-5.02, 3.28, 27.18], [-4.9, 5.24, 27.31], [-4.89, 1.31, 27.15], [-0.1, 3.33, 28.54], [-4.25, 5.22, 51.09], [-0.91, 3.83, 51.08], [-3.24, 2.96, 50.47], [-6.57, 6.09, 50.47], [-2.27, 0.56, 50.21], [-5.6, 1.96, 50.21], [-5.77, 5.24, 48.23], [-2.44, 3.82, 48.23], [-4.85, 2.88, 47.69], [-1.52, 6.17, 47.69], [-3.88, 0.54, 47.21], [-0.55, 1.98, 47.2], [-0.58, 5.24, 45.42], [-3.9, 3.8, 45.43], [-6.3, 2.89, 44.88], [-2.97, 6.16, 44.89], [-5.36, 0.54, 44.35], [-2.04, 1.98, 44.34], [-2.07, 5.24, 42.57], [-5.39, 3.8, 42.58], [-1.13, 2.89, 42.04], [-4.46, 6.16, 42.04], [-0.19, 0.54, 41.5], [-3.53, 1.98, 41.49], [-3.56, 5.24, 39.73], [-0.22, 3.8, 39.73], [-2.62, 2.89, 39.19], [-5.95, 6.16, 39.19], [-1.68, 0.54, 38.65], [-5.02, 1.98, 38.64], [-5.05, 5.24, 36.88], [-1.71, 3.8, 36.88], [-4.11, 2.89, 36.34], [-0.78, 6.16, 36.34], [-3.17, 0.54, 35.81], [-6.51, 1.98, 35.8], [-6.51, 5.25, 34.02], [-3.17, 3.8, 34.03], [-5.57, 2.91, 33.52], [-2.21, 6.16, 33.55], [-4.63, 0.55, 32.96], [-1.27, 1.96, 32.96], [-1.46, 5.25, 31.06], [-4.77, 3.87, 31.15], [-0.45, 2.86, 30.69], [-3.84, 6.24, 30.72], [-6.22, 0.49, 29.9], [-2.85, 1.99, 30.24]], "relaxed_positions_A": [[-3.31, 3.26, 6.51], [-3.32, 0.0, 7.82], [-1.65, 3.27, 7.57], [-1.66, 5.33, 7.62], [-1.66, 1.2, 7.63], [-3.33, 3.27, 9.01], [-3.33, 6.53, 9.76], [-3.33, 3.27, 10.96], [-1.66, 6.53, 11.04], [-1.67, 1.97, 11.0], [-1.67, 4.56, 11.0], [-3.33, 0.0, 12.27], [-3.33, 3.27, 12.94], [-3.33, 0.0, 14.24], [-1.67, 3.27, 14.24], [-1.67, 5.23, 14.24], [-1.67, 1.3, 14.24], [-3.33, 3.27, 15.54], [-3.33, 0.0, 16.2], [-3.33, 3.27, 17.5], [-1.67, 0.0, 17.5], [-1.67, 1.97, 17.5], [-1.67, 4.56, 17.5], [-3.33, 0.0, 18.8], [-3.33, 3.27, 19.47], [-3.33, 0.0, 20.77], [-1.67, 3.27, 20.77], [-1.67, 5.23, 20.77], [-1.67, 1.3, 20.77], [-3.33, 3.27, 22.07], [-3.33, 0.0, 22.74], [-3.33, 3.27, 24.02], [-1.69, 6.53, 24.1], [-1.67, 1.97, 24.03], [-1.66, 4.56, 23.99], [-3.32, 6.49, 25.37], [-3.33, 3.35, 25.95], [-3.37, 6.59, 27.69], [-1.66, 3.33, 27.25], [-1.75, 5.32, 27.41], [-1.71, 1.32, 27.23], [-3.33, 3.19, 28.41], [-6.64, 3.26, 6.51], [-6.65, 0.0, 7.82], [-4.98, 3.27, 7.57], [-4.99, 5.33, 7.62], [-4.99, 1.2, 7.63], [-0.0, 3.27, 9.01], [-6.66, 6.53, 9.76], [-0.0, 3.27, 10.96], [-4.99, 6.53, 11.04], [-5.0, 1.97, 11.0], [-5.0, 4.56, 11.0], [0.0, 0.0, 12.27], [0.0, 3.27, 12.94], [0.0, 0.0, 14.24], [-5.0, 3.27, 14.24], [-5.0, 5.23, 14.24], [-5.0, 1.3, 14.24], [0.0, 3.27, 15.54], [0.0, 0.0, 16.2], [0.0, 3.27, 17.5], [-5.0, 0.0, 17.5], [-5.0, 1.97, 17.5], [-5.0, 4.56, 17.5], [0.0, 0.0, 18.8], [0.0, 3.27, 19.47], [0.0, 0.0, 20.77], [-5.0, 3.27, 20.77], [-5.0, 5.23, 20.77], [-5.0, 1.3, 20.77], [0.0, 3.27, 22.07], [0.0, 0.0, 22.74], [-0.0, 3.26, 24.01], [-4.97, 6.53, 24.11], [-5.0, 1.97, 24.03], [-5.01, 4.56, 23.99], [-0.01, 6.51, 25.35], [-0.02, 3.31, 25.97], [-0.01, 0.04, 27.36], [-5.03, 3.31, 27.27], [-4.97, 5.28, 27.26], [-4.92, 1.33, 27.13], [-0.04, 3.39, 28.5], [-4.26, 5.2, 51.06], [-0.93, 3.8, 51.05], [-3.25, 2.94, 50.44], [-6.58, 6.07, 50.44], [-2.28, 0.54, 50.18], [-5.61, 1.93, 50.18], [-5.78, 5.21, 48.2], [-2.45, 3.79, 48.2], [-4.86, 2.86, 47.66], [-1.53, 6.14, 47.66], [-3.89, 0.52, 47.18], [-0.56, 1.95, 47.17], [-0.59, 5.22, 45.39], [-3.91, 3.78, 45.4], [-6.31, 2.87, 44.85], [-2.98, 6.13, 44.86], [-5.37, 0.52, 44.32], [-2.05, 1.96, 44.31], [-2.08, 5.22, 42.54], [-5.4, 3.78, 42.55], [-1.14, 2.87, 42.01], [-4.47, 6.13, 42.01], [-0.2, 0.52, 41.47], [-3.54, 1.96, 41.46], [-3.57, 5.22, 39.7], [-0.23, 3.78, 39.7], [-2.63, 2.87, 39.16], [-5.96, 6.13, 39.16], [-1.69, 0.52, 38.62], [-5.03, 1.96, 38.61], [-5.07, 5.22, 36.85], [-1.72, 3.78, 36.85], [-4.12, 2.87, 36.31], [-0.79, 6.13, 36.31], [-3.18, 0.52, 35.78], [-6.53, 1.96, 35.77], [-6.55, 5.23, 33.98], [-3.21, 3.8, 34.01], [-5.59, 2.88, 33.48], [-2.26, 6.14, 33.47], [-4.67, 0.52, 32.91], [-1.31, 1.96, 32.97], [-1.44, 5.2, 31.06], [-4.74, 3.81, 31.17], [-0.43, 2.83, 30.72], [-3.8, 6.16, 30.66], [-6.19, 0.45, 29.98], [-2.8, 1.91, 30.24]], "largest_force_eV_per_A": 0.057}, "notes_on_the_results": {"warnings": ["The slab of FeF₂ carries a field, by which its levels are put 0.43 eV higher at the interface than in its middle. The values are less sure for that.", "Alone, the slab of FeF₂ has states deep in its gap, as a face that isn't fully reconstructed does. Its bare levels, the dipole and the work may therefore be far from a real surface's, and so may the line-up where the crystals hardly bond.", "The joined cell has next to no gap in r²SCAN, so the offsets depend on how the states there are filled.", "FeF₂'s d shells can be filled in several ways of nearly equal energy, and no lower one was sought, in the bulk or in a slab. Its gap and the work are less sure for that."]}, "run_times": ["structure search with the learned potential PET-MAD and D3 (132 atoms): 269 s on 16 vCPUs (AMD EPYC).", "r²SCAN+rVV10 potentials and edges of a bulk crystal in our DFT code, 2 runs (6 atoms): 5 to 6 s each on 16 vCPUs (AMD EPYC).", "HSE06 band edges of a bulk crystal in our DFT code, 2 runs (6 atoms): 11 to 38 s each on 16 vCPUs (AMD EPYC, Intel Xeon).", "r²SCAN+rVV10 relaxation of a slab in our DFT code (132 atoms): 3,185 s on 60 vCPUs (Intel Xeon).", "r²SCAN+rVV10 single point of a slab in our DFT code (132 atoms): 626 s on 60 vCPUs (Intel Xeon).", "r²SCAN+rVV10 relaxation of a slab in our DFT code, 2 runs (48 to 84 atoms): 155 to 459 s each on 16 vCPUs (Intel Xeon).", "r²SCAN+rVV10 single point of a slab in our DFT code, 2 runs (48 to 84 atoms): 49 to 348 s each on 16 vCPUs (Intel Xeon)."]}